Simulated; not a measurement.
{"material": "amorphous Al₅₇Y₃₂Si₁₁ oxide", "family": "silicate, aluminate and oxynitride glasses", "design": {"Al": 57, "Mg": 0, "Sr": 0, "La": 0, "Y": 32, "Sc": 0, "Ta": 0, "Ti": 0, "nitrogen": 0}, "nominal_atomic_percent": {"Al": 22.31, "Y": 12.52, "Si": 4.3, "O": 60.86}, "method": "One small cell of this glass, which a learned potential quenched from the melt. r²SCAN in the DFT code relaxed the atoms without spin, in a cell whose volume the potential had set, and HSE06 was run on the result. A gap lies between a cell's highest filled and lowest empty levels at Γ, so tail and defect states count. The formation energy is from the elements' crystals and O₂ and N₂ molecules, with no correction. The quench is many orders of magnitude faster than any real melt's, and the glass has no hydrogen or pores, so a deposited film may be denser or lighter. This composition may crystallise or unmix when it is really melted.", "check_against_measurements": "None of these values has been checked against measurements.", "atoms_in_the_cell": {"Al": 18, "O": 48, "Si": 3, "Y": 10}, "shows_crystalline_order": false, "formation_energy_ev_per_atom": -3.341, "r2scan_gap_ev": 4.279, "hse06_gap_ev": 5.298, "relaxation": {"converged": true, "steps": 5, "energy_change_ev": -0.054, "largest_force_left_ev_per_angstrom": 0.058}, "structure_from_the_learned_potential": {"cubic_cell_side_angstrom": 10.007, "positions_angstrom": {"Al": [[9.902, 1.024, 7.44], [9.716, 7.373, 2.578], [0.538, 5.034, 4.798], [4.387, 9.341, 2.79], [5.761, 8.013, 5.463], [5.758, 4.158, 2.367], [7.861, 2.809, 9.107], [1.153, 0.124, 2.422], [5.4, 5.657, 7.042], [6.474, 1.463, 3.835], [5.748, 1.431, 0.908], [5.847, 0.875, 6.857], [3.035, 7.488, 5.156], [7.842, 8.353, 7.491], [8.27, 6.657, 5.259], [0.941, 2.257, 4.785], [9.181, 9.686, 4.685], [2.723, 0.356, 6.463]], "O": [[2.966, 5.786, 1.11], [1.533, 3.678, 5.783], [4.18, 4.479, 3.149], [6.878, 3.089, 3.189], [0.763, 1.676, 3.105], [5.445, 8.18, 1.919], [2.633, 8.1, 9.542], [2.529, 2.923, 9.587], [5.693, 1.827, 5.36], [9.343, 6.238, 3.829], [7.959, 0.588, 3.838], [1.62, 0.95, 7.784], [8.098, 7.693, 1.77], [2.653, 1.549, 5.183], [5.42, 0.832, 2.584], [6.448, 5.715, 1.871], [1.584, 5.821, 8.902], [0.154, 8.945, 3.336], [2.158, 8.743, 6.131], [9.945, 0.967, 5.669], [0.677, 7.12, 1.158], [8.993, 7.211, 8.501], [8.965, 8.268, 5.789], [6.829, 7.3, 4.091], [1.712, 6.275, 5.585], [6.9, 8.421, 9.101], [4.693, 0.386, 0.011], [9.457, 3.452, 4.443], [9.25, 5.435, 6.19], [8.552, 3.914, 0.459], [7.503, 1.43, 0.463], [0.484, 0.302, 0.787], [5.372, 3.195, 0.909], [5.313, 6.185, 8.812], [4.437, 7.027, 6.262], [6.542, 9.296, 6.487], [9.008, 9.709, 8.043], [5.917, 4.586, 5.706], [4.243, 0.292, 7.371], [1.55, 4.759, 3.233], [3.915, 4.335, 7.389], [7.187, 4.318, 8.267], [2.83, 9.826, 2.135], [9.414, 2.631, 8.023], [4.477, 8.841, 4.498], [3.11, 6.932, 3.458], [6.938, 1.866, 7.769], [6.95, 6.877, 6.57]], "Si": [[6.633, 7.249, 2.445], [1.927, 6.779, 0.198], [2.893, 5.499, 2.791]], "Y": [[4.788, 8.476, 8.836], [8.987, 2.832, 2.336], [0.731, 7.296, 7.203], [2.53, 0.742, 9.862], [4.131, 4.406, 9.556], [7.758, 3.586, 6.228], [3.952, 3.463, 5.364], [8.565, 9.42, 0.161], [1.382, 3.778, 7.978], [7.583, 5.942, 9.585]]}}, "structure_relaxed_by_dft": {"cubic_cell_side_angstrom": 10.007, "positions_angstrom": {"Al": [[9.908, 1.009, 7.445], [9.715, 7.367, 2.582], [0.542, 5.022, 4.807], [4.381, 9.339, 2.804], [5.766, 8.02, 5.475], [5.769, 4.156, 2.353], [7.866, 2.826, 9.11], [1.154, 0.109, 2.414], [5.399, 5.66, 7.037], [6.457, 1.458, 3.83], [5.743, 1.436, 0.908], [5.846, 0.877, 6.862], [3.042, 7.483, 5.171], [7.847, 8.343, 7.492], [8.27, 6.655, 5.263], [0.94, 2.244, 4.787], [9.178, 9.692, 4.678], [2.73, 0.349, 6.447]], "O": [[2.977, 5.791, 1.112], [1.531, 3.656, 5.788], [4.191, 4.471, 3.142], [6.875, 3.078, 3.179], [0.766, 1.651, 3.114], [5.453, 8.193, 1.931], [2.645, 8.104, 9.556], [2.509, 2.935, 9.567], [5.708, 1.837, 5.366], [9.346, 6.237, 3.834], [7.948, 0.588, 3.824], [1.624, 0.935, 7.774], [8.099, 7.693, 1.768], [2.662, 1.54, 5.171], [5.395, 0.846, 2.579], [6.438, 5.724, 1.868], [1.587, 5.838, 8.911], [0.147, 8.942, 3.334], [2.161, 8.738, 6.122], [9.928, 0.964, 5.676], [0.698, 7.13, 1.179], [8.97, 7.176, 8.48], [8.968, 8.272, 5.79], [6.831, 7.302, 4.097], [1.714, 6.268, 5.603], [6.895, 8.436, 9.096], [4.691, 0.407, 10.003], [9.468, 3.44, 4.434], [9.251, 5.412, 6.176], [8.533, 3.913, 0.463], [7.501, 1.432, 0.477], [0.48, 0.309, 0.783], [5.38, 3.209, 0.882], [5.31, 6.184, 8.806], [4.447, 7.045, 6.275], [6.551, 9.304, 6.496], [9.017, 9.698, 8.072], [5.908, 4.592, 5.691], [4.243, 0.288, 7.365], [1.575, 4.767, 3.254], [3.912, 4.337, 7.377], [7.207, 4.324, 8.241], [2.829, 9.806, 2.125], [9.421, 2.61, 8.045], [4.495, 8.869, 4.514], [3.15, 6.936, 3.472], [6.92, 1.878, 7.784], [6.947, 6.88, 6.57]], "Si": [[6.636, 7.251, 2.453], [1.936, 6.788, 0.205], [2.917, 5.506, 2.794]], "Y": [[4.795, 8.474, 8.823], [8.984, 2.809, 2.346], [0.735, 7.319, 7.197], [2.515, 0.761, 9.847], [4.111, 4.41, 9.544], [7.729, 3.555, 6.206], [3.934, 3.455, 5.363], [8.532, 9.444, 0.182], [1.352, 3.805, 7.97], [7.588, 5.922, 9.585]]}}, "run_times": ["a learned potential's quench at 7 K/ps in LAMMPS, 4 melts to a run, 4 runs (399 to 401 atoms): 3,506 to 5,188 s each on 4 vCPUs (AMD EPYC).", "a learned potential's quench of 6 small cells in LAMMPS (79 atoms): 324 s on 4 vCPUs (AMD EPYC).", "r²SCAN relaxation, 6 runs (79 to 82 atoms): 20 to 40 s each on 16 vCPUs (AMD EPYC, Intel Xeon).", "r²SCAN single point, 6 runs (79 to 82 atoms): 8 to 11 s each on 16 vCPUs (AMD EPYC, Intel Xeon).", "HSE06 single point, 6 runs (79 to 82 atoms): 14 to 20 s each on 16 vCPUs (AMD EPYC)."]}